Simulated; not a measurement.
{"series": "Wet etching by HF with H₃O⁺, with 3 further water molecules: Si(OH)₃ bound to a bridging C", "what_changes": "the group that leaves", "about": "These values are gathered from the members' own records, and the series may have further members that aren't given here. A pair of members is compared in the methods that have both. The methods disagree on it if two put it in opposite orders, each by more than any stated margin, and it's otherwise too close to tell if one is within that margin. Signs are counted likewise. A percentage is null where the mean size is within the margin. Agreement between methods doesn't show that they're right.", "quantities": [{"quantity": "the free-energy barrier at 25 °C, in kJ/mol, as the largest rise from the separate reactants, their complex or an intermediate", "methods_and_checks": ["Each cluster is a free molecule, whose name gives the bond that breaks after a dash, or as atoms 1 and 2 of its SMILES, and one step's rate isn't a film's etch rate. The functionals' values are def2-TZVPD single points by PySCF 2.15.1, in SMD water unless another continuum is named, on B3LYP-D4's structures, which a learned potential proposed, and with B3LYP-D4's vibrations. Any CCSD(T) is Psi4 1.11's DLPNO, with MP2's correction to the basis limit and ωB97M-V's solvation. The separate reactants are the cluster alone, and the etchant with its waters, each at 1 mol/L but for water, which is pure. Every method's barrier is along the path whose top is the lowest found by ωB97M-V, though it may start from a minimum beside that path, and every method's highest free energy is on that same path, which needn't be the lowest by the other methods. These calculations missed their check against measurements. ωB97M-V's barriers are 13 kJ/mol (17%) off on average for molecules in water, and order 49 of 53 clearly different pairs rightly, but its differences are about as far off as the measured ones are large. Against films' etch rates it's 27 kJ/mol (30%) off for Si, Ge and their compounds, and 44 (54%) too low for metals' oxides. It orders only 24 of 35 clear pairs of films rightly, and wrongly makes nitride faster than silica in dilute HF, and Ge slower than Si in H₂O₂.", "The etchant's parts start together, and the cost of bringing them together from a dilute bath is left out."], "agreement": {"margin": 4.0, "all methods": {"on_each_pair's_order": {"agree": 1, "disagree": 0}}, "PBE0-D3(BJ) against ωB97M-V": {"on_each_pair's_order": {"agree": 1, "disagree": 0}, "mean_difference": -3.85, "mean_absolute_difference_as_percent_of_the_mean_size": 2.5}, "r²SCAN-D4 against ωB97M-V": {"on_each_pair's_order": {"agree": 1, "disagree": 0}, "mean_difference": -15.1, "mean_absolute_difference_as_percent_of_the_mean_size": 9.9}, "LC-ωPBE-D3(BJ) against ωB97M-V": {"on_each_pair's_order": {"agree": 1, "disagree": 0}, "mean_difference": 2.85, "mean_absolute_difference_as_percent_of_the_mean_size": 1.9}, "ωB97M-V in C-PCM against ωB97M-V": {"on_each_pair's_order": {"agree": 1, "disagree": 0}, "mean_difference": 2.85, "mean_absolute_difference_as_percent_of_the_mean_size": 1.9}}}, {"quantity": "the path's highest free energy above the separate reactants at 25 °C, in kJ/mol", "methods_and_checks": ["Each cluster is a free molecule, whose name gives the bond that breaks after a dash, or as atoms 1 and 2 of its SMILES, and one step's rate isn't a film's etch rate. The functionals' values are def2-TZVPD single points by PySCF 2.15.1, in SMD water unless another continuum is named, on B3LYP-D4's structures, which a learned potential proposed, and with B3LYP-D4's vibrations. Any CCSD(T) is Psi4 1.11's DLPNO, with MP2's correction to the basis limit and ωB97M-V's solvation. The separate reactants are the cluster alone, and the etchant with its waters, each at 1 mol/L but for water, which is pure. Every method's barrier is along the path whose top is the lowest found by ωB97M-V, though it may start from a minimum beside that path, and every method's highest free energy is on that same path, which needn't be the lowest by the other methods. These calculations missed their check against measurements. ωB97M-V's barriers are 13 kJ/mol (17%) off on average for molecules in water, and order 49 of 53 clearly different pairs rightly, but its differences are about as far off as the measured ones are large. Against films' etch rates it's 27 kJ/mol (30%) off for Si, Ge and their compounds, and 44 (54%) too low for metals' oxides. It orders only 24 of 35 clear pairs of films rightly, and wrongly makes nitride faster than silica in dilute HF, and Ge slower than Si in H₂O₂.", "The etchant's parts start together, and the cost of bringing them together from a dilute bath is left out."], "agreement": {"margin": 4.0, "all methods": {"on_each_pair's_order": {"agree": 1, "disagree": 0}}, "PBE0-D3(BJ) against ωB97M-V": {"on_each_pair's_order": {"agree": 1, "disagree": 0}, "mean_difference": -3.85, "mean_absolute_difference_as_percent_of_the_mean_size": 2.5}, "r²SCAN-D4 against ωB97M-V": {"on_each_pair's_order": {"agree": 1, "disagree": 0}, "mean_difference": -15.1, "mean_absolute_difference_as_percent_of_the_mean_size": 9.9}, "LC-ωPBE-D3(BJ) against ωB97M-V": {"on_each_pair's_order": {"agree": 1, "disagree": 0}, "mean_difference": 2.85, "mean_absolute_difference_as_percent_of_the_mean_size": 1.9}, "ωB97M-V in C-PCM against ωB97M-V": {"on_each_pair's_order": {"agree": 1, "disagree": 0}, "mean_difference": 2.85, "mean_absolute_difference_as_percent_of_the_mean_size": 1.9}}}]}